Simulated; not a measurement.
{"material": "P-6m2 WC(11-20) on Cmc2₁ K₂Se₃(110)", "family": "metals on semiconductors and insulators", "design": {"substrate": "K2Se3", "film": "WC", "fit": 1}, "method": "One abrupt interface between two stoichiometric slabs in vacuum, at 0 K, with the film strained to the substrate. Indices are on the axes of each space group's standard setting. Each crystal was relaxed beforehand in r²SCAN+rVV10 in VASP. The learned potential PET-MAD ranked its faces and endings, and with D3 chose the arrangement, and but for magnetic metals and some other magnets set the film's thinning and inner displacements and each slab's far face, which DFT holds as they are. r²SCAN+rVV10 in our DFT code (PAW, 480 eV, dipole correction) relaxed up to 6 Å on each side of the interface, and the same atoms of each slab alone, for up to three pairs of endings. The values are those of the pair with the highest work of separation less the cost of its two cuts, which is the potential's less what the bare slabs gain in DFT. Band edges are those of the unstrained bulk crystals in HSE06, plus any spin–orbit shift from r²SCAN in VASP, lined up by the atoms' potentials in each slab's middle, and followed to the interface along any field there.", "check_against_measurements": {"summary": "The barriers were compared with published measurements on 249 pairs, whatever face was measured and with a pair's two barriers related by its measured gap, and were 0.45 eV off for electrons and 0.53 for holes (root mean square), with the largest misses on wide gaps. Their differences between two substrates under one metal beat predicting none, though for electrons only narrowly without the gaps of over 5 eV, but those between two metals on one substrate didn't: they were 0.44 eV off against 0.38, though 70% of those measured at 0.2 eV or more had the right sign. The works were compared with those of 62 pairs, mostly from liquid drops on ceramics or glass and then raised by 28% (the median by which the solid metals' calculated surface energies exceed their liquids' measured surface tensions), and were 0.76 J/m² too high on average, most of all on nitrides, SiC and diamond, and their differences were worse than predicting none (1.04 against 0.54 J/m²). The dipole is unchecked. Where two metals' barriers were calculated to differ by 0.65 eV or more, the measured difference was typically a third of that, so a ranking of metals is the calculation's, and may not hold in real contacts. The 25 electron barriers that were calculated at 0.6 eV or less, with 1.5 eV or more for holes, were 0.5 eV too low on average. About a fifth of the library was added after this comparison: most of its magnets, ordered alloys and semimetals, every crystal of over 24 atoms, and those with Pr, Nd or a noble gas. Eleven electron barriers with those metals, seven of them Cr's, were then 0.77 eV off, or 0.43 without Cr on BN, which was 2.2 eV too low. Three more were stopped unfinished.", "properties": {"electron barrier": {"bar": "missed, with an error in a change of substrate of 0.63 eV, against a bar of 0.40 and 1.31 for predicting no change", "least_change_taken_as_resolved": "0.65 eV"}, "hole barrier": {"bar": "missed, with an error in a change of substrate of 0.80 eV, against a bar of 0.40 and 1.71 for predicting no change", "least_change_taken_as_resolved": "0.8 eV"}}, "failed": {"a barrier's change between two metals on one substrate": "an error of 0.44 eV, against a bar of 0.40 and 0.38 for predicting no change", "work of separation": "an error in a change of 1.04 J/m², against a bar of 0.45 and 0.54 for predicting no change"}}, "warnings": ["Nothing tests whether the two crystals would react, or whether this interface could be grown. Other faces, endings or oxygen contents can give very different values."], "caution": "Some of these results are doubtful; see the notes after them.", "substrate": {"formula": "K2Se3", "space_group": "Cmc2_1", "lattice_lengths_A": [7.626, 10.361, 7.578], "face": "(110)", "cells_in_the_ending": 1, "outer_planes_before_relaxing": "KSe, Se at 1.3 Å, KSe at 2.0 Å", "hse06_gap_eV": 1.48, "r2scan_rvv10_gap_without_spin_orbit_coupling_eV": 0.92, "spin_orbit_coupling_included": true, "bare_ionisation_energy_eV": 4.68, "bare_electron_affinity_eV": 3.2}, "film": {"formula": "WC", "space_group": "P-6m2", "lattice_lengths_A": [2.905, 2.905, 2.833], "face": "(11-20)", "cells_in_the_ending": 1, "outer_planes_before_relaxing": "WC, WC at 1.5 Å, WC at 2.9 Å", "note": "The lattice lengths are the unstrained crystal's, and the bare levels the strained film's.", "bare_work_function_eV": 4.72}, "fit": "7 cells of WC(11-20) on 2 of K₂Se₃(110), with [1-10-2] along [001], in 97.5 Å² and 192 atoms; the film is strained by +0.6% and −2.8% in the plane and +0.7% along its normal", "values": {"electron_barrier_eV": 1.07, "hole_barrier_eV": 0.42, "work_of_separation_J_per_m2": 1.99, "shortest_distance_across_A": 2.46, "interface_dipole_eV": 0.45}, "standard_errors": {}, "definitions": {"electron_barrier_eV": "The substrate's conduction edge less the Fermi level.", "hole_barrier_eV": "The Fermi level less the substrate's valence edge.", "work_of_separation_J_per_m2": "The energy to part the interface into two relaxed slabs, with the film still strained.", "shortest_distance_across_A": "The shortest distance between an atom of the substrate and one of the film.", "interface_dipole_eV": "How far joining raises the film's levels against the substrate's, from where a common vacuum level puts them."}, "search": ["the learned potential PET-MAD, with D3's dispersion, relaxed 32 placings, and has a work of separation of 2.21 J/m² for this one", "K₂Se₃ ends, before relaxing and in one cell of its face, in KSe, Se at 1.3 Å, KSe at 2.0 Å", "WC ends, before relaxing and in one cell of its face, in WC, WC at 1.5 Å, WC at 2.9 Å"], "other_endings": [], "bonding": "shortest distance across 2.46 Å (W–Se, the film's atom first); contacts within 1.17 times their covalent radii and 0.7 Å of both atoms' shortest: W–Se 10.3 per nm² at 2.46–2.72 Å, C–K 2.1 per nm² at 2.89–2.92 Å", "structure": {"cell_A": [[0.0, 7.578, 0.0], [-12.864, 0.0, 0.0], [0.0, 0.0, 50.4]], "symbols": "K Se Se K Se Se K Se Se K K Se Se K Se Se K Se Se K K Se Se K Se Se K Se Se K K Se Se K Se Se K Se Se K K Se Se K Se Se K Se Se K K Se Se K Se Se K Se Se K K Se Se K Se Se K Se Se K K Se Se K Se Se K Se Se K W C W C W C W C W C W C W C W C W C W C W C W C W C W C W C W C W C W C W C W C W C W C W C W C W C W C W C W C W C W C W C W C W C W C W C W C W C W C W C W C W C W C W C W C W C W C W C W C W C W C W C W C W C W C W C W C", "substrate_atoms": 80, "positions_from_the_learned_potential_A": [[-0.84, 0.12, 7.53], [-4.03, 0.72, 7.3], [-5.18, 2.32, 8.61], [-4.38, 5.76, 9.42], [-1.11, 4.9, 9.38], [-5.89, 1.14, 10.55], [-2.64, 2.06, 10.56], [-1.7, 6.29, 11.24], [-3.26, 4.92, 12.47], [-6.43, 3.77, 12.55], [-5.04, 7.56, 13.57], [-1.78, 1.13, 13.65], [-3.32, 2.54, 14.83], [-2.39, 5.9, 15.52], [-5.56, 4.92, 15.6], [-4.0, 1.13, 16.65], [-0.74, 2.11, 16.74], [-6.24, 6.33, 17.42], [-1.34, 4.92, 18.61], [-4.52, 3.77, 18.69], [-3.13, 7.56, 19.71], [-6.31, 1.13, 19.79], [-1.41, 2.54, 20.98], [-0.48, 5.9, 21.66], [-3.65, 4.92, 21.74], [-2.09, 1.13, 22.79], [-5.26, 2.11, 22.88], [-4.33, 6.33, 23.56], [-5.86, 4.92, 24.75], [-2.6, 3.77, 24.83], [-1.41, 7.42, 25.85], [-4.84, 1.23, 26.17], [-6.46, 2.62, 27.3], [-4.93, 5.78, 27.79], [-1.9, 4.72, 27.7], [-0.2, 1.05, 28.67], [-3.45, 1.98, 28.92], [-1.52, 7.36, 31.07], [-3.72, 4.94, 31.1], [-0.88, 3.59, 30.37], [-7.27, 0.12, 7.53], [-10.46, 0.72, 7.3], [-11.61, 2.32, 8.61], [-10.81, 5.76, 9.42], [-7.55, 4.9, 9.38], [-12.33, 1.14, 10.55], [-9.07, 2.06, 10.56], [-8.13, 6.29, 11.24], [-9.69, 4.92, 12.47], [-12.86, 3.77, 12.55], [-11.48, 7.56, 13.57], [-8.22, 1.13, 13.65], [-9.75, 2.54, 14.83], [-8.82, 5.9, 15.52], [-11.99, 4.92, 15.6], [-10.43, 1.13, 16.65], [-7.17, 2.11, 16.74], [-12.67, 6.33, 17.42], [-7.78, 4.92, 18.61], [-10.95, 3.77, 18.69], [-9.56, 7.56, 19.71], [-12.74, 1.13, 19.79], [-7.84, 2.54, 20.98], [-6.91, 5.9, 21.66], [-10.08, 4.92, 21.74], [-8.52, 1.13, 22.79], [-11.69, 2.11, 22.88], [-10.76, 6.33, 23.56], [-12.3, 4.92, 24.75], [-9.04, 3.77, 24.83], [-7.73, 7.54, 25.77], [-10.79, 1.1, 25.85], [-12.45, 2.53, 26.92], [-11.7, 5.77, 27.91], [-8.52, 5.81, 28.91], [-6.72, 0.7, 30.93], [-9.53, 1.5, 28.86], [-9.27, 6.39, 31.14], [-10.77, 3.63, 30.97], [-6.71, 3.8, 30.41], [-7.44, 2.88, 43.1], [-7.27, 0.85, 43.06], [-5.66, 1.32, 41.77], [-9.03, 2.39, 41.74], [-7.5, 2.94, 40.27], [-7.18, 0.77, 40.27], [-5.66, 1.32, 38.81], [-9.02, 2.39, 38.81], [-7.5, 2.94, 37.34], [-7.18, 0.77, 37.34], [-5.66, 1.32, 35.88], [-9.02, 2.4, 35.89], [-7.5, 2.96, 34.39], [-7.19, 0.77, 34.37], [-5.56, 1.27, 33.02], [-9.09, 2.45, 33.17], [-5.6, 5.05, 43.1], [-5.43, 3.01, 43.06], [-3.82, 3.49, 41.77], [-7.19, 4.56, 41.74], [-5.66, 5.11, 40.27], [-5.34, 2.93, 40.27], [-3.82, 3.48, 38.81], [-7.18, 4.56, 38.81], [-5.66, 5.11, 37.34], [-5.34, 2.93, 37.34], [-3.82, 3.49, 35.89], [-7.19, 4.57, 35.89], [-5.68, 5.12, 34.41], [-5.35, 2.94, 34.43], [-3.77, 3.42, 33.02], [-7.25, 4.63, 33.08], [-9.28, 0.72, 43.1], [-9.1, 6.26, 43.06], [-7.5, 6.73, 41.77], [-10.86, 0.23, 41.74], [-9.34, 0.78, 40.27], [-9.02, 6.18, 40.27], [-7.49, 6.73, 38.81], [-10.86, 0.23, 38.81], [-9.33, 0.77, 37.34], [-9.02, 6.18, 37.33], [-7.5, 6.73, 35.86], [-10.85, 0.22, 35.88], [-9.33, 0.77, 34.39], [-9.02, 6.18, 34.34], [-7.42, 6.7, 32.91], [-10.94, 0.29, 33.1], [-0.09, 3.96, 43.1], [-12.78, 1.93, 43.06], [-11.18, 2.4, 41.77], [-1.68, 3.47, 41.74], [-0.15, 4.03, 40.27], [-12.69, 1.85, 40.27], [-11.17, 2.4, 38.81], [-1.67, 3.47, 38.81], [-0.14, 4.02, 37.34], [-12.69, 1.85, 37.34], [-11.17, 2.4, 35.87], [-1.67, 3.48, 35.9], [-0.16, 4.03, 34.4], [-12.7, 1.85, 34.41], [-11.11, 2.31, 33.0], [-1.74, 3.54, 33.14], [-11.12, 6.13, 43.1], [-10.94, 4.1, 43.06], [-9.34, 4.57, 41.77], [-12.7, 5.64, 41.74], [-11.18, 6.19, 40.27], [-10.86, 4.02, 40.27], [-9.33, 4.57, 38.81], [-12.69, 5.64, 38.81], [-11.17, 6.19, 37.34], [-10.85, 4.02, 37.33], [-9.34, 4.57, 35.86], [-12.69, 5.64, 35.89], [-11.17, 6.19, 34.38], [-10.86, 4.03, 34.36], [-9.29, 4.5, 32.91], [-12.8, 5.71, 33.16], [-1.93, 1.8, 43.1], [-1.75, 7.34, 43.06], [-0.15, 0.24, 41.77], [-3.51, 1.31, 41.74], [-1.99, 1.86, 40.27], [-1.67, 7.26, 40.27], [-0.14, 0.23, 38.81], [-3.5, 1.31, 38.81], [-1.98, 1.86, 37.34], [-1.66, 7.26, 37.34], [-0.14, 0.23, 35.88], [-3.51, 1.32, 35.9], [-1.98, 1.86, 34.42], [-1.68, 7.26, 34.38], [-0.11, 0.18, 33.0], [-3.57, 1.38, 33.13], [-3.77, 7.21, 43.1], [-3.59, 5.18, 43.06], [-1.99, 5.65, 41.77], [-5.35, 6.72, 41.74], [-3.82, 7.27, 40.27], [-3.51, 5.1, 40.27], [-1.98, 5.65, 38.81], [-5.34, 6.72, 38.81], [-3.82, 7.27, 37.35], [-3.5, 5.1, 37.34], [-1.99, 5.65, 35.87], [-5.35, 6.73, 35.9], [-3.82, 7.27, 34.42], [-3.53, 5.11, 34.39], [-1.97, 5.61, 32.93], [-5.4, 6.79, 33.19]], "relaxed_positions_A": [[-0.84, 0.12, 7.53], [-4.03, 0.72, 7.3], [-5.18, 2.32, 8.61], [-4.38, 5.76, 9.42], [-1.11, 4.9, 9.38], [-5.89, 1.14, 10.55], [-2.64, 2.06, 10.56], [-1.7, 6.29, 11.24], [-3.26, 4.92, 12.47], [-6.43, 3.77, 12.55], [-5.04, 7.56, 13.57], [-1.78, 1.13, 13.65], [-3.32, 2.54, 14.83], [-2.39, 5.9, 15.52], [-5.56, 4.92, 15.6], [-4.0, 1.13, 16.65], [-0.74, 2.11, 16.74], [-6.24, 6.33, 17.42], [-1.34, 4.92, 18.61], [-4.52, 3.77, 18.69], [-3.13, 7.56, 19.71], [-6.31, 1.13, 19.79], [-1.41, 2.54, 20.98], [-0.48, 5.9, 21.66], [-3.65, 4.92, 21.74], [-2.09, 1.13, 22.79], [-5.26, 2.11, 22.88], [-4.33, 6.33, 23.56], [-5.86, 4.92, 24.75], [-2.6, 3.77, 24.83], [-1.4, 7.45, 25.82], [-4.81, 1.22, 26.2], [-6.45, 2.62, 27.25], [-4.98, 5.79, 27.82], [-1.95, 4.75, 27.72], [-0.23, 1.08, 28.67], [-3.51, 1.95, 29.04], [-1.56, 7.33, 31.06], [-3.82, 4.89, 31.06], [-0.82, 3.64, 30.38], [-7.27, 0.12, 7.53], [-10.46, 0.72, 7.3], [-11.61, 2.32, 8.61], [-10.81, 5.76, 9.42], [-7.55, 4.9, 9.38], [-12.33, 1.14, 10.55], [-9.07, 2.06, 10.56], [-8.13, 6.29, 11.24], [-9.69, 4.92, 12.47], [-12.86, 3.77, 12.55], [-11.48, 7.56, 13.57], [-8.22, 1.13, 13.65], [-9.75, 2.54, 14.83], [-8.82, 5.9, 15.52], [-11.99, 4.92, 15.6], [-10.43, 1.13, 16.65], [-7.17, 2.11, 16.74], [-12.67, 6.33, 17.42], [-7.78, 4.92, 18.61], [-10.95, 3.77, 18.69], [-9.56, 7.56, 19.71], [-12.74, 1.13, 19.79], [-7.84, 2.54, 20.98], [-6.91, 5.9, 21.66], [-10.08, 4.92, 21.74], [-8.52, 1.13, 22.79], [-11.69, 2.11, 22.88], [-10.76, 6.33, 23.56], [-12.3, 4.92, 24.75], [-9.04, 3.77, 24.83], [-7.72, 7.53, 25.74], [-10.82, 1.1, 25.83], [-12.4, 2.55, 26.94], [-11.71, 5.79, 27.91], [-8.6, 5.87, 28.98], [-6.59, 0.57, 30.87], [-9.56, 1.46, 28.81], [-9.46, 6.59, 31.2], [-10.66, 3.6, 30.93], [-6.8, 3.72, 30.36], [-7.42, 2.88, 43.11], [-7.24, 0.84, 43.06], [-5.64, 1.32, 41.77], [-9.0, 2.39, 41.75], [-7.48, 2.94, 40.27], [-7.16, 0.76, 40.27], [-5.63, 1.31, 38.82], [-9.0, 2.39, 38.81], [-7.47, 2.94, 37.35], [-7.16, 0.77, 37.36], [-5.64, 1.31, 35.9], [-8.99, 2.39, 35.89], [-7.49, 2.95, 34.41], [-7.16, 0.75, 34.4], [-5.56, 1.29, 33.0], [-9.09, 2.47, 33.18], [-5.58, 5.04, 43.11], [-5.41, 3.01, 43.06], [-3.8, 3.48, 41.77], [-7.17, 4.55, 41.75], [-5.64, 5.1, 40.27], [-5.32, 2.93, 40.27], [-3.8, 3.48, 38.82], [-7.16, 4.55, 38.81], [-5.64, 5.1, 37.35], [-5.32, 2.93, 37.36], [-3.8, 3.48, 35.9], [-7.16, 4.56, 35.88], [-5.65, 5.11, 34.42], [-5.33, 2.94, 34.42], [-3.78, 3.4, 33.01], [-7.25, 4.66, 33.06], [-9.26, 0.71, 43.11], [-9.08, 6.25, 43.06], [-7.48, 6.73, 41.77], [-10.84, 0.22, 41.75], [-9.32, 0.77, 40.27], [-9.0, 6.18, 40.27], [-7.47, 6.72, 38.82], [-10.83, 0.22, 38.81], [-9.31, 0.77, 37.35], [-9.0, 6.18, 37.35], [-7.48, 6.72, 35.88], [-10.83, 0.22, 35.89], [-9.31, 0.77, 34.4], [-8.99, 6.17, 34.39], [-7.46, 6.7, 32.92], [-10.92, 0.29, 33.08], [-0.07, 3.96, 43.11], [-12.76, 1.92, 43.06], [-11.15, 2.4, 41.77], [-1.65, 3.47, 41.75], [-0.13, 4.02, 40.27], [-12.67, 1.85, 40.27], [-11.15, 2.39, 38.82], [-1.64, 3.47, 38.81], [-0.12, 4.02, 37.35], [-12.67, 1.85, 37.36], [-11.15, 2.39, 35.9], [-1.64, 3.47, 35.9], [-0.14, 4.03, 34.43], [-12.67, 1.84, 34.43], [-11.13, 2.3, 33.0], [-1.73, 3.56, 33.15], [-11.1, 6.12, 43.11], [-10.92, 4.09, 43.06], [-9.31, 4.56, 41.77], [-12.68, 5.63, 41.75], [-11.15, 6.19, 40.27], [-10.83, 4.01, 40.27], [-9.31, 4.56, 38.82], [-12.67, 5.63, 38.81], [-11.14, 6.18, 37.34], [-10.83, 4.02, 37.36], [-9.31, 4.56, 35.88], [-12.67, 5.64, 35.9], [-11.15, 6.18, 34.41], [-10.83, 4.01, 34.4], [-9.3, 4.56, 32.93], [-12.79, 5.72, 33.17], [-1.91, 1.79, 43.11], [-1.73, 7.34, 43.06], [-0.13, 0.23, 41.77], [-3.49, 1.3, 41.75], [-1.96, 1.86, 40.27], [-1.65, 7.26, 40.27], [-0.12, 0.23, 38.82], [-3.48, 1.3, 38.81], [-1.96, 1.85, 37.35], [-1.65, 7.26, 37.36], [-0.12, 0.23, 35.9], [-3.48, 1.31, 35.9], [-1.95, 1.86, 34.41], [-1.65, 7.24, 34.41], [-0.07, 0.18, 33.0], [-3.56, 1.39, 33.1], [-3.74, 7.21, 43.11], [-3.57, 5.17, 43.06], [-1.96, 5.65, 41.77], [-5.33, 6.72, 41.75], [-3.8, 7.27, 40.27], [-3.48, 5.09, 40.27], [-1.96, 5.64, 38.82], [-5.32, 6.72, 38.81], [-3.79, 7.27, 37.35], [-3.49, 5.1, 37.36], [-1.96, 5.64, 35.9], [-5.33, 6.72, 35.9], [-3.8, 7.28, 34.43], [-3.48, 5.1, 34.42], [-2.0, 5.64, 32.94], [-5.4, 6.83, 33.21]], "largest_force_eV_per_A": 0.054}, "notes_on_the_results": {"known_limit": "The crystals have begun to react or mix, which the values include, where atoms have lost at least half of their shortest bonds to their own crystal and are bonded to the other: 5 Se of K₂Se₃ (from Se to W). Against measurements of liquid metals on crystals with a gap, this method's works of separation did worse than predicting no change. They are those of ideal, clean faces, and can be many times the measured ones, above all on diamond, SiC and nitrides.", "warnings": ["The joined cell has rearranged, moving an atom of Se in K₂Se₃ by 2.0 Å, and another search could end elsewhere."]}, "run_times": ["structure search with the learned potential PET-MAD and D3 (192 atoms): 430 s on 16 vCPUs (AMD EPYC).", "r²SCAN+rVV10 potentials and edges of a bulk crystal in our DFT code (10 atoms): 14 s on 16 vCPUs (AMD EPYC).", "HSE06 band edges of a bulk crystal in our DFT code (10 atoms): 18 s on 16 vCPUs (AMD EPYC).", "r²SCAN+rVV10 relaxation of a slab in our DFT code, 3 runs (80 to 192 atoms): 103 to 753 s each on 16 vCPUs (AMD EPYC, Intel Xeon).", "r²SCAN+rVV10 single point of a slab in our DFT code (192 atoms): 314 s on 60 vCPUs (AMD EPYC).", "r²SCAN+rVV10 single point of a slab in our DFT code, 2 runs (80 to 112 atoms): 58 to 135 s each on 16 vCPUs (AMD EPYC)."]}